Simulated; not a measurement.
{"material": "P4/mmm Sr₂Nb₅O₉(001) on P-3m1 Pr₂O₂S(0001)", "family": "metals on semiconductors and insulators", "design": {"substrate": "Pr2O2S", "film": "Sr2Nb5O9", "fit": 1}, "method": "One abrupt interface between two stoichiometric slabs in vacuum, at 0 K, with the film strained to the substrate. Indices are on the axes of each space group's standard setting. Each crystal was relaxed beforehand in r²SCAN+rVV10 in VASP. The learned potential PET-MAD ranked its faces and endings, and with D3 chose the arrangement, and but for magnetic metals and some other magnets set the film's thinning and inner displacements and each slab's far face, which DFT holds as they are. r²SCAN+rVV10 in our DFT code (PAW, 480 eV, dipole correction) relaxed up to 6 Å on each side of the interface, and the same atoms of each slab alone, for up to three pairs of endings. The values are those of the pair with the highest work of separation less the cost of its two cuts, which is the potential's less what the bare slabs gain in DFT. Band edges are those of the unstrained bulk crystals in HSE06, plus any spin–orbit shift from r²SCAN in VASP, lined up by the atoms' potentials in each slab's middle, and followed to the interface along any field there.", "check_against_measurements": {"summary": "The barriers were compared with published measurements on 249 pairs, whatever face was measured and with a pair's two barriers related by its measured gap, and were 0.45 eV off for electrons and 0.53 for holes (root mean square), with the largest misses on wide gaps. Their differences between two substrates under one metal beat predicting none, though for electrons only narrowly without the gaps of over 5 eV, but those between two metals on one substrate didn't: they were 0.44 eV off against 0.38, though 70% of those measured at 0.2 eV or more had the right sign. The works were compared with those of 62 pairs, mostly from liquid drops on ceramics or glass and then raised by 28% (the median by which the solid metals' calculated surface energies exceed their liquids' measured surface tensions), and were 0.76 J/m² too high on average, most of all on nitrides, SiC and diamond, and their differences were worse than predicting none (1.04 against 0.54 J/m²). The dipole is unchecked. Where two metals' barriers were calculated to differ by 0.65 eV or more, the measured difference was typically a third of that, so a ranking of metals is the calculation's, and may not hold in real contacts. The 25 electron barriers that were calculated at 0.6 eV or less, with 1.5 eV or more for holes, were 0.5 eV too low on average. About a fifth of the library was added after this comparison: most of its magnets, ordered alloys and semimetals, every crystal of over 24 atoms, and those with Pr, Nd or a noble gas. Eleven electron barriers with those metals, seven of them Cr's, were then 0.77 eV off, or 0.43 without Cr on BN, which was 2.2 eV too low. Three more were stopped unfinished.", "properties": {"electron barrier": {"bar": "missed, with an error in a change of substrate of 0.63 eV, against a bar of 0.40 and 1.31 for predicting no change", "least_change_taken_as_resolved": "0.65 eV"}, "hole barrier": {"bar": "missed, with an error in a change of substrate of 0.80 eV, against a bar of 0.40 and 1.71 for predicting no change", "least_change_taken_as_resolved": "0.8 eV"}}, "failed": {"a barrier's change between two metals on one substrate": "an error of 0.44 eV, against a bar of 0.40 and 0.38 for predicting no change", "work of separation": "an error in a change of 1.04 J/m², against a bar of 0.45 and 0.54 for predicting no change"}}, "known_limit": "Against measurements of liquid metals on crystals with a gap, this method's works of separation did worse than predicting no change. They are those of ideal, clean faces, and can be many times the measured ones, above all on diamond, SiC and nitrides.", "warnings": ["The 4f electrons of Pr are held in the core, as for a trivalent atom, by pslibrary's PAW files with an added f projector that was set by agreement with VASP.", "In real Pr₂O₂S, 4f levels can lie inside this gap, which may then be narrower by over 1 eV, with a higher valence edge, and neither code has them.", "Nothing tests how far the two crystals would react in time, or whether this interface could be grown. Other faces, endings or oxygen contents can give very different values."], "substrate": {"formula": "Pr2O2S", "space_group": "P-3m1", "lattice_lengths_A": [3.997, 3.997, 6.865], "face": "(0001)", "cells_in_the_ending": 1, "outer_planes_before_relaxing": "O, Pr at 0.6 Å, S at 2.5 Å", "on_the_relaxed_bare_face": "each element's outermost atom lies at a depth of 0.0 Å for O, 0.6 Å for Pr and 2.5 Å for S", "hse06_gap_eV": 3.88, "r2scan_rvv10_gap_without_spin_orbit_coupling_eV": 3.16, "spin_orbit_coupling_included": true, "bare_ionisation_energy_eV": 5.63, "bare_electron_affinity_eV": 1.76}, "film": {"formula": "Sr2Nb5O9", "space_group": "P4/mmm", "lattice_lengths_A": [4.14, 4.14, 12.001], "face": "(001)", "cells_in_the_ending": 1, "outer_planes_before_relaxing": "NbO₂, Nb₂O at 2.1 Å", "on_the_relaxed_bare_face": "each element's outermost atom lies at a depth of 0.0 Å for O, 0.1 Å for Nb and 6.0 Å for Sr", "note": "The lattice lengths are the unstrained crystal's, and the bare levels the strained film's.", "bare_work_function_eV": 2.77}, "fit": "5 cells of Sr₂Nb₅O₉(001) on 6 of Pr₂O₂S(0001), with [100] along [11-20], in 83.0 Å² and 170 atoms; the film is strained by +0.3% and −3.5% in the plane and +1.1% along its normal", "values": {"electron_barrier_eV": 0.96, "hole_barrier_eV": 2.91, "work_of_separation_J_per_m2": 1.09, "shortest_distance_across_A": 2.17, "interface_dipole_eV": 0.05}, "standard_errors": {}, "definitions": {"electron_barrier_eV": "The substrate's conduction edge less the Fermi level.", "hole_barrier_eV": "The Fermi level less the substrate's valence edge.", "work_of_separation_J_per_m2": "The energy to part the interface into two relaxed slabs, with the film still strained.", "shortest_distance_across_A": "The shortest distance between an atom of the substrate and one of the film.", "interface_dipole_eV": "How far joining raises the film's levels against the substrate's, from where a common vacuum level puts them."}, "search": ["the learned potential PET-MAD, with D3's dispersion, relaxed 32 placings of 2 pairs of endings, and has a work of separation of 1.13 J/m² for this one", "Pr₂O₂S ends, before relaxing and in one cell of its face, in O, Pr at 0.6 Å, S at 2.5 Å", "Sr₂Nb₅O₉ ends, before relaxing and in one cell of its face, in NbO₂, Nb₂O at 2.1 Å", "the potential has no spin, and was given La in place of Pr"], "other_endings": ["in the same DFT with Sr₂Nb₅O₉ ending in SrO, NbO₂ at 2.0 Å, which ranks 0.15 J/m² behind: electron barrier 0.42 eV, hole barrier 3.46 eV, dipole −0.44 eV and work of separation 0.96 J/m², with a bare work function of 1.74 eV for Sr₂Nb₅O₉ and Sr–O nearest across (its joined cell's furthest atom, of O, moved 0.64 Å; less sure, for charge in r²SCAN's own bands)"], "bonding": "shortest distance across 2.17 Å (Nb–O, the film's atom first); contacts within 1.17 times their covalent radii and 0.7 Å of both atoms' shortest: Nb–O 6.0 per nm² at 2.17–2.39 Å, O–Pr 8.4 per nm² at 2.70–3.05 Å", "structure": {"cell_A": [[3.997, 0.0, 0.0], [0.0, 20.769, 0.0], [0.0, 0.0, 44.8]], "symbols": "O Pr S Pr O O Pr S Pr O O Pr S Pr O O Pr S Pr O O Pr S Pr O O Pr S Pr O O Pr S Pr O O Pr S Pr O O Pr S Pr O O Pr S Pr O O Pr S Pr O O Pr S Pr O O Pr S Pr O O Pr S Pr O O Pr S Pr O O Pr S Pr O O Pr S Pr O O Pr S Pr O Sr O Nb O O O Sr O O Nb Nb Nb O Nb O O Sr O Nb O O O Sr O O Nb Nb Nb O Nb O O Sr O Nb O O O Sr O O Nb Nb Nb O Nb O O Sr O Nb O O O Sr O O Nb Nb Nb O Nb O O Sr O Nb O O O Sr O O Nb Nb Nb O Nb O O", "substrate_atoms": 90, "positions_from_the_learned_potential_A": [[3.99, 2.3, 6.74], [1.99, 1.15, 7.33], [3.99, 0.0, 9.31], [3.99, 2.31, 11.28], [2.0, 1.15, 11.93], [-0.0, 2.31, 13.7], [2.0, 1.15, 14.33], [0.0, 0.0, 16.25], [-0.0, 2.31, 18.17], [2.0, 1.15, 18.79], [-0.0, 2.31, 20.57], [2.0, 1.16, 21.21], [0.02, 0.07, 23.32], [0.24, 2.6, 25.16], [2.37, 1.45, 25.8], [1.99, 5.77, 6.74], [3.99, 4.61, 7.33], [1.99, 3.46, 9.31], [1.99, 5.77, 11.28], [4.0, 4.62, 11.93], [2.0, 5.77, 13.7], [4.0, 4.62, 14.33], [2.0, 3.46, 16.25], [2.0, 5.77, 18.17], [4.0, 4.62, 18.79], [2.0, 5.77, 20.57], [0.01, 4.62, 21.16], [2.1, 3.47, 23.15], [1.8, 5.87, 24.92], [3.78, 5.0, 25.76], [3.99, 9.23, 6.74], [1.99, 8.07, 7.33], [3.99, 6.92, 9.31], [3.99, 9.23, 11.28], [2.0, 8.08, 11.93], [-0.0, 9.23, 13.7], [2.0, 8.08, 14.33], [4.0, 6.92, 16.25], [-0.0, 9.23, 18.17], [2.0, 8.08, 18.79], [-0.0, 9.23, 20.57], [1.97, 8.09, 21.16], [3.91, 6.88, 22.97], [3.89, 9.02, 24.92], [1.88, 8.02, 25.39], [1.99, 12.69, 6.74], [3.99, 11.54, 7.33], [1.99, 10.39, 9.31], [1.99, 12.69, 11.28], [4.0, 11.54, 11.93], [2.0, 12.69, 13.7], [4.0, 11.54, 14.33], [2.0, 10.38, 16.25], [2.0, 12.69, 18.17], [4.0, 11.54, 18.79], [2.0, 12.69, 20.57], [3.98, 11.54, 21.21], [1.93, 10.42, 23.13], [1.88, 12.44, 25.29], [3.76, 11.15, 25.8], [3.99, 16.15, 6.74], [1.99, 15.0, 7.33], [3.99, 13.85, 9.31], [3.99, 16.15, 11.28], [2.0, 15.0, 11.93], [-0.0, 16.15, 13.7], [2.0, 15.0, 14.33], [4.0, 13.85, 16.25], [-0.0, 16.15, 18.17], [2.0, 15.0, 18.79], [-0.0, 16.15, 20.57], [2.0, 14.98, 21.23], [0.05, 13.81, 23.3], [0.17, 16.12, 25.26], [2.43, 14.72, 25.86], [1.99, 19.61, 6.74], [3.99, 18.46, 7.33], [1.99, 17.31, 9.31], [1.99, 19.61, 11.28], [-0.0, 18.46, 11.93], [2.0, 19.61, 13.7], [-0.0, 18.46, 14.33], [2.0, 17.31, 16.25], [2.0, 19.61, 18.17], [-0.0, 18.46, 18.79], [2.0, 19.61, 20.57], [0.01, 18.46, 21.23], [2.04, 17.33, 23.33], [1.92, 19.81, 25.32], [3.75, 18.5, 25.82], [1.2, 12.24, 37.77], [3.18, 10.14, 38.06], [3.19, 10.16, 36.08], [1.19, 10.16, 36.09], [3.19, 12.23, 36.09], [3.18, 10.15, 34.12], [1.19, 12.24, 33.91], [1.2, 10.13, 32.14], [3.19, 12.22, 32.17], [3.2, 10.13, 31.99], [1.22, 10.15, 29.95], [3.17, 12.19, 30.0], [1.17, 12.24, 30.1], [3.29, 10.3, 27.89], [1.29, 10.21, 27.85], [3.02, 12.34, 27.94], [1.2, 8.09, 37.77], [3.18, 5.99, 38.06], [3.19, 6.0, 36.08], [1.19, 6.01, 36.09], [3.19, 8.08, 36.09], [3.18, 6.0, 34.12], [1.19, 8.08, 33.91], [1.21, 6.03, 32.11], [3.22, 8.08, 32.1], [3.21, 6.02, 31.98], [1.24, 6.0, 29.91], [3.26, 8.07, 29.83], [1.27, 8.08, 30.0], [3.38, 5.87, 27.84], [1.37, 5.97, 27.78], [3.36, 8.09, 27.83], [1.2, 3.93, 37.77], [3.18, 1.83, 38.06], [3.19, 1.85, 36.08], [1.19, 1.85, 36.09], [3.19, 3.92, 36.09], [3.18, 1.84, 34.12], [1.19, 3.93, 33.91], [1.18, 1.85, 32.18], [3.19, 3.93, 32.18], [3.17, 1.85, 32.02], [1.14, 1.84, 30.01], [3.18, 3.95, 29.99], [1.18, 3.92, 30.1], [2.92, 1.76, 27.95], [0.94, 1.86, 27.93], [3.11, 3.82, 27.97], [1.2, 20.55, 37.77], [3.18, 18.45, 38.06], [3.19, 18.47, 36.08], [1.19, 18.47, 36.09], [3.19, 20.54, 36.09], [3.18, 18.46, 34.12], [1.19, 20.55, 33.91], [1.19, 18.47, 32.18], [3.18, 20.54, 32.18], [3.19, 18.47, 32.01], [1.21, 18.46, 30.01], [3.16, 20.54, 30.0], [1.16, 20.53, 30.08], [3.36, 18.46, 27.96], [1.35, 18.49, 27.91], [3.13, 20.5, 27.88], [1.2, 16.4, 37.77], [3.18, 14.29, 38.06], [3.19, 14.31, 36.08], [1.19, 14.31, 36.09], [3.19, 16.39, 36.09], [3.18, 14.31, 34.12], [1.19, 16.39, 33.91], [1.18, 14.31, 32.19], [3.18, 16.39, 32.17], [3.18, 14.31, 32.02], [1.16, 14.31, 30.03], [3.18, 16.38, 30.0], [1.18, 16.39, 30.08], [2.98, 14.39, 27.95], [1.0, 14.29, 27.95], [3.26, 16.42, 27.87]], "relaxed_positions_A": [[3.99, 2.3, 6.74], [1.99, 1.15, 7.33], [3.99, 0.0, 9.31], [3.99, 2.31, 11.28], [2.0, 1.15, 11.93], [0.0, 2.31, 13.7], [2.0, 1.15, 14.33], [0.0, 0.0, 16.25], [0.0, 2.31, 18.17], [2.0, 1.15, 18.79], [0.0, 2.31, 20.57], [2.0, 1.16, 21.2], [0.01, 0.05, 23.23], [0.19, 2.56, 25.05], [2.28, 1.4, 25.71], [1.99, 5.77, 6.74], [3.99, 4.61, 7.33], [1.99, 3.46, 9.31], [1.99, 5.77, 11.28], [4.0, 4.62, 11.93], [2.0, 5.77, 13.7], [4.0, 4.62, 14.33], [2.0, 3.46, 16.25], [2.0, 5.77, 18.17], [4.0, 4.62, 18.79], [2.0, 5.77, 20.57], [0.01, 4.62, 21.16], [2.07, 3.47, 23.08], [1.84, 5.86, 24.88], [3.84, 4.88, 25.61], [3.99, 9.23, 6.74], [1.99, 8.07, 7.33], [3.99, 6.92, 9.31], [3.99, 9.23, 11.28], [2.0, 8.08, 11.93], [0.0, 9.23, 13.7], [2.0, 8.08, 14.33], [4.0, 6.92, 16.25], [0.0, 9.23, 18.17], [2.0, 8.08, 18.79], [0.0, 9.23, 20.57], [1.98, 8.09, 21.17], [3.93, 6.87, 22.95], [3.91, 9.04, 24.88], [1.9, 8.03, 25.31], [1.99, 12.69, 6.74], [3.99, 11.54, 7.33], [1.99, 10.39, 9.31], [1.99, 12.69, 11.28], [4.0, 11.54, 11.93], [2.0, 12.69, 13.7], [4.0, 11.54, 14.33], [2.0, 10.38, 16.25], [2.0, 12.69, 18.17], [4.0, 11.54, 18.79], [2.0, 12.69, 20.57], [3.99, 11.54, 21.21], [1.95, 10.41, 23.07], [1.86, 12.47, 25.23], [3.8, 11.2, 25.69], [3.99, 16.15, 6.74], [1.99, 15.0, 7.33], [3.99, 13.85, 9.31], [3.99, 16.15, 11.28], [2.0, 15.0, 11.93], [0.0, 16.15, 13.7], [2.0, 15.0, 14.33], [4.0, 13.85, 16.25], [0.0, 16.15, 18.17], [2.0, 15.0, 18.79], [0.0, 16.15, 20.57], [2.0, 14.98, 21.23], [0.02, 13.81, 23.23], [0.13, 16.13, 25.18], [2.27, 14.8, 25.75], [1.99, 19.61, 6.74], [3.99, 18.46, 7.33], [1.99, 17.31, 9.31], [1.99, 19.61, 11.28], [0.0, 18.46, 11.93], [2.0, 19.61, 13.7], [0.0, 18.46, 14.33], [2.0, 17.31, 16.25], [2.0, 19.61, 18.17], [0.0, 18.46, 18.79], [2.0, 19.61, 20.57], [0.0, 18.45, 21.23], [2.03, 17.32, 23.24], [1.92, 19.8, 25.24], [3.81, 18.51, 25.71], [1.23, 12.25, 37.67], [3.2, 10.14, 37.96], [3.21, 10.16, 35.99], [1.21, 10.17, 35.99], [3.22, 12.24, 36.0], [3.21, 10.16, 34.02], [1.22, 12.24, 33.81], [1.23, 10.13, 32.02], [3.21, 12.22, 32.08], [3.23, 10.14, 31.89], [1.24, 10.16, 29.84], [3.2, 12.22, 29.91], [1.2, 12.24, 29.97], [3.31, 10.31, 27.79], [1.3, 10.22, 27.76], [3.06, 12.34, 27.84], [1.23, 8.09, 37.67], [3.2, 5.99, 37.96], [3.21, 6.01, 35.99], [1.21, 6.01, 35.99], [3.22, 8.08, 36.0], [3.21, 6.0, 34.02], [1.22, 8.09, 33.81], [1.23, 6.03, 32.0], [3.24, 8.08, 32.01], [3.23, 6.02, 31.88], [1.25, 6.01, 29.81], [3.27, 8.09, 29.73], [1.28, 8.08, 29.89], [3.4, 5.87, 27.75], [1.38, 5.97, 27.7], [3.36, 8.1, 27.72], [1.23, 3.94, 37.67], [3.2, 1.84, 37.96], [3.21, 1.86, 35.99], [1.21, 1.86, 35.99], [3.22, 3.93, 36.0], [3.21, 1.85, 34.02], [1.22, 3.93, 33.81], [1.2, 1.86, 32.08], [3.21, 3.95, 32.08], [3.19, 1.86, 31.92], [1.18, 1.85, 29.92], [3.2, 3.95, 29.9], [1.2, 3.93, 29.96], [2.94, 1.77, 27.83], [0.97, 1.9, 27.86], [3.13, 3.84, 27.86], [1.23, 20.55, 37.67], [3.2, 18.45, 37.96], [3.21, 18.47, 35.99], [1.21, 18.47, 35.99], [3.22, 20.54, 36.0], [3.21, 18.46, 34.02], [1.22, 20.55, 33.81], [1.22, 18.46, 32.06], [3.2, 20.54, 32.06], [3.21, 18.47, 31.91], [1.24, 18.47, 29.89], [3.2, 20.54, 29.89], [1.2, 20.54, 29.95], [3.39, 18.46, 27.85], [1.37, 18.5, 27.8], [3.18, 20.51, 27.77], [1.23, 16.4, 37.67], [3.2, 14.3, 37.96], [3.21, 14.32, 35.99], [1.21, 14.32, 35.99], [3.22, 16.39, 36.0], [3.21, 14.31, 34.02], [1.22, 16.4, 33.81], [1.2, 14.31, 32.09], [3.21, 16.39, 32.05], [3.2, 14.31, 31.92], [1.19, 14.32, 29.93], [3.21, 16.38, 29.88], [1.22, 16.39, 29.94], [2.99, 14.4, 27.81], [1.02, 14.22, 27.88], [3.31, 16.42, 27.74]], "largest_force_eV_per_A": 0.053}, "run_times": ["structure search with the learned potential PET-MAD and D3 (170 atoms): 272 s on 16 vCPUs (Intel Xeon).", "r²SCAN+rVV10 potentials and edges of a bulk crystal in our DFT code (5 atoms): 5 s on 16 vCPUs (AMD EPYC).", "HSE06 band edges of a bulk crystal in our DFT code (5 atoms): 16 s on 16 vCPUs (AMD EPYC).", "r²SCAN+rVV10 relaxation of a slab in our DFT code, 2 runs (90 to 170 atoms): 136 to 1,156 s each on 16 vCPUs (Intel Xeon).", "r²SCAN+rVV10 single point of a slab in our DFT code, 2 runs (90 to 170 atoms): 70 to 601 s each on 16 vCPUs (Intel Xeon).", "r²SCAN+rVV10 relaxation of a slab in our DFT code, 5 runs (80 to 170 atoms): 772 to 13,663 s each on 16 vCPUs (Intel Xeon).", "r²SCAN+rVV10 single point of a slab in our DFT code, 3 runs (80 to 170 atoms): 377 to 5,930 s each on 16 vCPUs (Intel Xeon)."]}